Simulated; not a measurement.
{"formula": "Y4Ir3Ag", "space_group": "R-3m", "property": "plasma frequency and Fermi velocity", "method": {"name": "r²SCAN", "program": "The DFT code and BoltzTraP2 26.3.1", "known_error": "In our tests on 28 metals, its plasma frequencies missed the measured ones by 13% in the median and were mostly too high, most of all in the magnets Fe and FeSn, at 1.7 and 2.6 times the measured."}, "notes": ["BoltzTraP2 interpolated the bands from 144 irreducible k-points. The sums over the Fermi surface are at 300 K, without spin–orbit coupling. The plasma frequency is Drude's, unscreened. All electrons are taken to have one mean free path λ, which isn't calculated. Correlations that make electrons heavier are left out."], "structure": {"cell": {"a": 4.883, "c": 24.024}, "sites": [["Y", "6c", 0, 0, 0.1217], ["Y", "6c", 0, 0, 0.3724], ["Ir", "3a", 0, 0, 0], ["Ir", "6c", 0, 0, 0.249], ["Ag", "3b", 0, 0, 0.5]], "relaxed_in": "r²SCAN", "starting_structure": "a guess, made by putting other elements into another crystal's structure, and relaxing or resizing it with learned potentials"}, "values": {"plasma_frequency_eV": 4.5, "rms_fermi_velocity_1e5_m_per_s": 5.86, "resistivity_times_mean_free_path_1e-16_ohm_m2": 15.0, "lowest_plasma_frequency_eV": 4.49, "highest_plasma_frequency_eV": 4.53, "resistivity_times_mean_free_path_along_best_axis_1e-16_ohm_m2": 14.6, "resistivity_times_mean_free_path_along_worst_axis_1e-16_ohm_m2": 15.2}, "ground_state": {"method": "r²SCAN", "program": "dft", "energy_above_hull_meV_per_atom": 0, "magnetic_order": "none"}, "notes_on_the_results": {"notes": ["The plasma frequency is 4.49 eV in the ab plane and 4.53 along c, with a root mean square of 4.50. On their own k-mesh, these sums have 0.47 states per eV and atom at the Fermi level.", "The resistivity times λ is 15.2 × 10⁻¹⁶ Ω m² in the ab plane and 14.6 along c, with a harmonic mean of 15.0."]}, "run_times": {"this_property": ["r²SCAN single point with band energies (8 atoms, 256 k-points, bands at 58 k-points): 15 s on 4 vCPUs (AMD EPYC).", "r²SCAN single point with band energies, 2 runs (8 atoms, 256 k-points): 10 s (bands at 144 k-points) and 14 s (bands at 320 k-points) on 16 vCPUs (AMD EPYC).", "BoltzTraP2, band interpolation and Boltzmann transport, 2 runs (8 atoms, 3 bands): 4 s (58 irreducible k-points) and 5 s (144 irreducible k-points) on 4 vCPUs (AMD EPYC).", "Together these used 8.0 vCPU-minutes."]}}